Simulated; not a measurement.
{"series": "Single impacts of H at 25 eV on amorphous SiO₂, along the normal, aimed at point 1 of an evenly scattered sequence", "what_changes": "the surface's ending or coverage, and with it the atoms at the aim", "about": "These values are gathered from the members' own records, and the series may have further members that aren't given here. A pair of members is compared in the methods that have both. The methods disagree on it if two put it in opposite orders, each by more than any stated margin, and it's otherwise too close to tell if one is within that margin. Signs are counted likewise. A percentage is null where the mean size is within the margin. Agreement between methods doesn't show that they're right.", "quantities": [{"quantity": "the greatest kinetic energy of any of the slab's atoms, in eV", "methods_and_checks": ["Each value is from one trajectory of a neutral atom into a slab at rest, by Born–Oppenheimer dynamics in VASP in the functional that is named. It hasn't been checked against measurements."], "members": [{"member": "a rearranged form of amorphous SiO₂ with F", "note": "Its own record lists a doubt.", "r²SCAN": 3.53}, {"member": "amorphous SiO₂ with 1.4 free OH per nm²", "note": "Its own record lists a doubt.", "r²SCAN": 2.47}, {"member": "amorphous SiO₂ with 4.1 Si–CH₃ per nm²", "note": "Its own record lists a doubt.", "r²SCAN": 0.42}]}, {"quantity": "the potential energy at the step with the greatest force on the projectile, in eV", "methods_and_checks": ["Single points in VASP on structures from one r²SCAN trajectory for each member, counted from the slab at rest and the projectile far away. All the methods share those structures, and what an impact leaves is partly chance, so their agreement doesn't make a jump between members a trend. No such energy has been checked against a measurement."], "members": [{"member": "a rearranged form of amorphous SiO₂ with F", "note": "Its own record lists a doubt.", "r²SCAN": 20.24, "r²SCAN+rVV10": 20.16, "PBEsol": 19.75, "RPBE": 20.12}, {"member": "amorphous SiO₂ with 1.4 free OH per nm²", "note": "Its own record lists a doubt.", "r²SCAN": 15.07, "r²SCAN+rVV10": 15.04, "PBEsol": 15.01, "RPBE": 15.27}, {"member": "amorphous SiO₂ with 4.1 Si–CH₃ per nm²", "note": "Its own record lists a doubt.", "r²SCAN": 10.67, "r²SCAN+rVV10": 10.64, "PBEsol": 10.37, "RPBE": 10.8}], "agreement": {"margin": 0.2, "all methods": {"on_each_member's_sign": {"agree": 3, "disagree": 0}, "on_each_pair's_order": {"agree": 3, "disagree": 0}}, "r²SCAN+rVV10 against r²SCAN": {"on_each_member's_sign": {"agree": 3, "disagree": 0}, "on_each_pair's_order": {"agree": 3, "disagree": 0}, "mean_difference": -0.0467, "mean_absolute_difference_as_percent_of_the_mean_size": 0.3, "mean_absolute_difference_in_changes_between_members_as_percent_of_their_mean_size": 0.5}, "PBEsol against r²SCAN": {"on_each_member's_sign": {"agree": 3, "disagree": 0}, "on_each_pair's_order": {"agree": 3, "disagree": 0}, "mean_difference": -0.283, "mean_absolute_difference_as_percent_of_the_mean_size": 1.8, "mean_absolute_difference_in_changes_between_members_as_percent_of_their_mean_size": 4.5}, "RPBE against r²SCAN": {"on_each_member's_sign": {"agree": 3, "disagree": 0}, "on_each_pair's_order": {"agree": 3, "disagree": 0}, "mean_difference": 0.07, "mean_absolute_difference_as_percent_of_the_mean_size": 1.0, "mean_absolute_difference_in_changes_between_members_as_percent_of_their_mean_size": 3.3}}}]}